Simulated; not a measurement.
{"series": "Local modes of C_O–Sr_Hf(-2) across hosts", "what_changes": "the host", "about": "These values are gathered from the members' own records, and the series may have further members that aren't given here. A pair of members is compared in the methods that have both. The methods disagree on it if two put it in opposite orders, each by more than any stated margin, and it's otherwise too close to tell if one is within that margin. Signs are counted likewise. A percentage is null where the mean size is within the margin. Agreement between methods doesn't show that they're right.", "quantities": [{"quantity": "the harmonic wavenumber of the highest local vibrational mode of the defect's light atoms and their neighbours, in cm⁻¹", "methods_and_checks": ["Plane-wave PAW DFT in VASP, by finite displacements, in cells of 64 to 224 sites. Each method relaxes the defect itself, on one fixed lattice. A mode counts as local only outside the host's phonon bands, so a defect with none may still vibrate faster than one whose mode lies in a gap between them. Another method's value is for the mode that is highest in r²SCAN, though it may not be that method's own highest. It's r²SCAN's value times their ratio, which may be from a smaller cell or fewer k-points. A small v is a vacancy. For modes of heavier atoms, r²SCAN passed a check against 45 measured lines in semiconductors, with none in an oxide. It found no mode for one. Its harmonic values of the rest were 2.0% off on average and 9% at worst, and its changes between defects in one host were 8% off, with the right sign in 269 of the 270 that were over 3%. HSE06 was about 2% off, and PBEsol and RPBE 3 to 4% too low."], "members": [{"member": "Hf₀.₅Zr₀.₅O₂ in hafnia's polar orthorhombic form, with Hf and Zr in alternate (001) planes", "note": "In r²SCAN it lies 12% above the host's phonon bands. The light atom with the largest share is C (86%), which is nearest to O at 1.56 Å and Zr at 2.10 Å.", "r²SCAN": 880.0, "HSE06": 887.0, "PBEsol": 855.0, "RPBE": 866.0}, {"member": "monoclinic HfO₂", "note": "In r²SCAN it lies 9% above the host's phonon bands. The light atom with the largest share is C (86%), which is nearest to O at 1.62 Å and Hf at 2.08 Å.", "r²SCAN": 894.0, "PBEsol": 872.0, "RPBE": 867.0}, {"member": "polar orthorhombic HfO₂", "note": "In r²SCAN it lies 14% above the host's phonon bands. The light atom with the largest share is C (88%), which is nearest to O at 1.60 Å and Hf at 2.09 Å.", "r²SCAN": 896.0, "HSE06": 901.0, "PBEsol": 873.0, "RPBE": 886.0}], "agreement": {"margin": 10.0, "all methods": {"on_each_member's_sign": {"agree": 3, "disagree": 0}, "on_each_pair's_order": {"agree": 1, "disagree": 0, "too_close_to_tell": 2}}, "PBEsol against r²SCAN": {"on_each_member's_sign": {"agree": 3, "disagree": 0}, "on_each_pair's_order": {"agree": 2, "disagree": 0, "too_close_to_tell": 1}, "mean_difference": -23.3, "mean_absolute_difference_as_percent_of_the_mean_size": 2.6, "mean_absolute_difference_in_changes_between_members_as_percent_of_their_mean_size": 18.8}, "RPBE against r²SCAN": {"on_each_member's_sign": {"agree": 3, "disagree": 0}, "on_each_pair's_order": {"agree": 1, "disagree": 0, "too_close_to_tell": 2}, "mean_difference": -17.0, "mean_absolute_difference_as_percent_of_the_mean_size": 1.9, "mean_absolute_difference_in_changes_between_members_as_percent_of_their_mean_size": 106.3}, "HSE06 against r²SCAN": {"on_each_member's_sign": {"agree": 2, "disagree": 0}, "on_each_pair's_order": {"agree": 1, "disagree": 0}, "mean_difference": 6.0, "mean_absolute_difference_as_percent_of_the_mean_size": 0.7, "mean_absolute_difference_in_changes_between_members_as_percent_of_their_mean_size": 12.5}}}]}